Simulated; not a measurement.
{"material": "Fm-3m PbS(111) on R-3 BiI₃(0001)", "family": "junctions of semiconductors and insulators", "design": {"substrate": "BiI3", "film": "PbS", "fit": 1}, "method": "One abrupt interface between two stoichiometric slabs in vacuum, at 0 K, with the film strained to the substrate. Indices are on the axes of each space group's standard setting. Each crystal was relaxed beforehand in r²SCAN+rVV10 in VASP. The learned potential PET-MAD ranked its faces and endings, and with D3 chose the arrangement, and but for magnetic metals and some other magnets set the film's thinning and inner displacements and each slab's far face, which DFT holds as they are. r²SCAN+rVV10 in our DFT code (PAW, 480 eV, dipole correction) relaxed up to 6 Å on each side of the interface, and the same atoms of each slab alone, for up to three pairs of endings. The values are those of the pair with the highest work of separation less the cost of its two cuts, which is the potential's less what the bare slabs gain in DFT. Band edges are those of the unstrained bulk crystals in HSE06, plus any spin–orbit shift, lined up by the atoms' potentials in each slab's middle, and followed to the interface along any field there. The spin–orbit shifts of BiI₃ and PbS are HSE06's own, on that build. They're how far the whole zone's edges move, against the mean potential, when the coupling is turned on.", "check_against_measurements": {"summary": "The valence offsets were compared with published measurements on 103 pairs, whatever face was measured, and the conduction offsets on 40, many of them derived from measured gaps. They were 0.91 and 0.93 eV off (root mean square). Half of the valence offsets were within 0.38 eV, but 19 missed by over 1 eV, and the worst by 3.9 eV. Sorted afterwards, those with a face that is said to be made neutral by a partly filled plane, or with a warning of a field, did no better than predicting no change, and those with a gap of over 6 eV were about 1.2 eV off. The work and the dipole are unchecked. About a fifth of the library was added after this comparison: most of its magnets, ordered alloys and semimetals, every crystal of over 24 atoms, and those with Pr, Nd or a noble gas.", "properties": {"valence offset": {"bar": "missed, with a mean error in a change of 0.92 eV, against a bar of 0.35 and 1.76 for predicting no change", "least_change_taken_as_resolved": "0.95 eV"}, "conduction offset": {"bar": "missed, with a mean error in a change of 0.70 eV, against a bar of 0.35 and 1.42 for predicting no change", "least_change_taken_as_resolved": "0.95 eV"}}}, "known_limit": "Our DFT code often warns that a k-mesh, which is shifted off Γ, lacks the crystal's symmetry. For 107 bulk crystals with that warning, the HSE06 gaps were within 0.1 eV of VASP's. Its effect on the slabs is untested.", "warnings": ["Nothing tests how far the two crystals would react in time, or whether this interface could be grown. Other faces, endings or oxygen contents can give very different values."], "caution": "Some of these results are doubtful; see the notes after them.", "substrate": {"formula": "BiI3", "space_group": "R-3", "lattice_lengths_A": [7.559, 7.559, 20.903], "face": "(0001)", "cells_in_the_ending": 1, "outer_planes_before_relaxing": "I₃, Bi₂ at 1.8 Å", "on_the_relaxed_bare_face": "each element's outermost atom lies at a depth of 0.0 Å for I and 1.8 Å for Bi", "hse06_gap_eV": 1.8, "r2scan_rvv10_gap_without_spin_orbit_coupling_eV": 2.73, "spin_orbit_coupling_included": true, "bare_ionisation_energy_eV": 6.65, "bare_electron_affinity_eV": 4.85}, "film": {"formula": "PbS", "space_group": "Fm-3m", "lattice_lengths_A": [5.944, 5.944, 5.944], "face": "(111)", "cells_in_the_ending": 2, "outer_planes_before_relaxing": "Pb, S₂ at 1.7 Å", "on_the_relaxed_bare_face": "each element's outermost atom lies at a depth of 0.0 Å for Pb and 1.3 Å for S", "note": "The lattice lengths are the unstrained crystal's, and the bare levels the strained film's.", "hse06_gap_eV": 0.3, "r2scan_rvv10_gap_without_spin_orbit_coupling_eV": 0.59, "spin_orbit_coupling_included": true, "bare_ionisation_energy_eV": 4.1, "bare_electron_affinity_eV": 3.8}, "fit": "6 cells of PbS(111) on 2 of BiI₃(0001), with [1-21] along [1-210], in 99.0 Å² and 132 atoms; the film is strained by +3.8% and +3.8% in the plane and −4.5% along its normal", "values": {"valence_offset_eV": null, "conduction_offset_eV": null, "work_of_separation_J_per_m2": 0.22, "shortest_distance_across_A": 3.64, "interface_dipole_eV": null, "alignment": null}, "standard_errors": {}, "definitions": {"valence_offset_eV": "The film's valence edge less the substrate's.", "conduction_offset_eV": "The film's conduction edge less the substrate's.", "work_of_separation_J_per_m2": "The energy to part the interface into two relaxed slabs, with the film still strained.", "shortest_distance_across_A": "The shortest distance between an atom of the substrate and one of the film.", "interface_dipole_eV": "How far joining raises the film's levels against the substrate's, from where a common vacuum level puts them."}, "search": ["the learned potential PET-MAD, with D3's dispersion, relaxed 32 placings, and has a work of separation of 0.32 J/m² for this one", "BiI₃ ends, before relaxing and in one cell of its face, in I₃, Bi₂ at 1.8 Å", "PbS(111) is made neutral by a partly filled outer plane, and ends, before relaxing and in 2 cells of its face, in Pb, S₂ at 1.7 Å"], "other_endings": [], "bonding": "shortest distance across 3.64 Å (Pb–I, the film's atom first); contacts within 1.17 times their covalent radii and 0.7 Å of both atoms' shortest: none", "structure": {"cell_A": [[7.559, 0.0, 0.0], [0.0, 13.092, 0.0], [0.0, 0.0, 56.0]], "symbols": "I I I Bi Bi I I I I I I Bi Bi I I I I I I Bi Bi I I I I I I Bi Bi I I I I I I Bi Bi I I I I I I Bi Bi I I I Pb S S Pb Pb S S Pb Pb S S Pb Pb S S Pb Pb S S Pb Pb S S Pb Pb S S Pb Pb S S Pb Pb S S Pb Pb S S Pb Pb S S Pb Pb S S Pb Pb S S Pb Pb S S Pb Pb S S Pb Pb S S Pb Pb S S Pb Pb S S Pb Pb S S Pb Pb S S Pb Pb S S Pb", "substrate_atoms": 48, "positions_from_the_learned_potential_A": [[1.26, 6.53, 6.81], [1.25, 2.19, 6.81], [5.05, 4.37, 6.81], [0.0, 13.09, 8.6], [0.0, 4.37, 8.6], [2.52, 4.38, 10.4], [6.32, 2.17, 10.4], [6.28, 6.53, 10.41], [5.03, 4.34, 13.69], [5.02, 0.02, 13.69], [1.28, 2.19, 13.69], [7.56, 4.36, 15.48], [3.78, 2.18, 15.5], [6.31, 2.2, 17.29], [6.31, 6.53, 17.29], [2.5, 4.36, 17.29], [1.24, 2.14, 20.57], [5.03, 4.36, 20.54], [5.06, 13.08, 20.54], [3.79, 2.17, 22.27], [7.53, 13.07, 22.34], [2.57, 13.04, 24.13], [2.55, 4.34, 24.15], [6.24, 2.15, 24.18], [5.04, 13.08, 6.81], [5.03, 8.74, 6.81], [1.27, 10.91, 6.81], [3.78, 6.55, 8.6], [3.78, 10.91, 8.6], [6.3, 10.93, 10.4], [2.54, 8.72, 10.4], [2.5, 13.08, 10.41], [1.25, 10.89, 13.69], [1.24, 6.56, 13.69], [5.06, 8.73, 13.69], [3.78, 10.91, 15.48], [7.56, 8.73, 15.5], [2.53, 8.75, 17.29], [2.54, 13.07, 17.29], [6.28, 10.9, 17.29], [5.05, 8.71, 20.53], [1.22, 10.91, 20.56], [1.26, 6.56, 20.56], [7.53, 8.72, 22.34], [3.79, 6.55, 22.27], [6.26, 6.56, 24.17], [6.22, 10.88, 24.15], [2.56, 8.76, 24.13], [6.05, 2.17, 49.19], [7.22, 13.08, 47.9], [3.91, 2.16, 47.71], [4.92, 13.07, 46.15], [1.16, 2.17, 46.15], [6.37, 2.17, 44.48], [2.32, 13.08, 44.55], [3.71, 2.17, 42.85], [7.49, 13.08, 42.85], [4.97, 13.08, 41.21], [1.19, 2.17, 41.21], [2.45, 13.08, 39.57], [6.23, 2.17, 39.57], [3.71, 2.17, 37.93], [7.49, 13.08, 37.93], [1.19, 2.17, 36.3], [4.97, 13.08, 36.3], [2.45, 13.08, 34.66], [6.23, 2.17, 34.66], [7.49, 13.08, 33.02], [3.71, 2.17, 33.02], [1.07, 2.17, 31.45], [5.08, 13.07, 31.38], [6.21, 2.17, 29.7], [2.5, 13.08, 29.73], [0.15, 13.07, 28.06], [3.55, 2.17, 28.19], [1.33, 2.16, 26.74], [6.05, 6.53, 49.19], [7.22, 4.35, 47.9], [3.91, 6.53, 47.71], [4.92, 4.34, 46.15], [1.16, 6.53, 46.15], [6.37, 6.53, 44.48], [2.32, 4.35, 44.55], [3.71, 6.53, 42.85], [7.49, 4.35, 42.85], [4.97, 4.35, 41.21], [1.19, 6.53, 41.21], [2.45, 4.35, 39.57], [6.23, 6.53, 39.57], [3.71, 6.53, 37.93], [7.49, 4.35, 37.93], [1.19, 6.53, 36.3], [4.97, 4.35, 36.3], [2.45, 4.35, 34.66], [6.23, 6.53, 34.66], [7.49, 4.35, 33.02], [3.71, 6.53, 33.02], [1.07, 6.53, 31.45], [5.08, 4.35, 31.37], [6.21, 6.52, 29.7], [2.5, 4.35, 29.72], [0.13, 4.35, 28.07], [3.56, 6.54, 28.2], [1.33, 6.54, 26.74], [6.05, 10.9, 49.19], [7.22, 8.71, 47.9], [3.91, 10.89, 47.71], [4.92, 8.71, 46.15], [1.16, 10.9, 46.15], [6.37, 10.89, 44.48], [2.32, 8.71, 44.55], [3.71, 10.9, 42.85], [7.49, 8.71, 42.85], [4.97, 8.71, 41.21], [1.19, 10.9, 41.21], [2.45, 8.71, 39.57], [6.23, 10.9, 39.57], [3.71, 10.9, 37.93], [7.49, 8.71, 37.93], [1.19, 10.9, 36.3], [4.97, 8.71, 36.3], [2.45, 8.71, 34.66], [6.23, 10.9, 34.66], [7.49, 8.71, 33.02], [3.71, 10.9, 33.02], [1.08, 10.9, 31.46], [5.08, 8.72, 31.38], [6.2, 10.89, 29.7], [2.51, 8.71, 29.73], [0.15, 8.72, 28.06], [3.57, 10.9, 28.21], [1.34, 10.89, 26.75]], "relaxed_positions_A": [[1.26, 6.53, 6.81], [1.25, 2.19, 6.81], [5.05, 4.37, 6.81], [0.0, 13.09, 8.6], [0.0, 4.37, 8.6], [2.52, 4.38, 10.4], [6.32, 2.17, 10.4], [6.28, 6.53, 10.41], [5.03, 4.34, 13.69], [5.02, 0.02, 13.69], [1.28, 2.19, 13.69], [7.56, 4.36, 15.48], [3.78, 2.18, 15.5], [6.31, 2.2, 17.29], [6.31, 6.53, 17.29], [2.5, 4.36, 17.29], [1.22, 2.15, 20.61], [5.03, 4.36, 20.58], [5.06, 13.09, 20.57], [3.79, 2.17, 22.36], [7.51, 13.08, 22.41], [2.57, 13.03, 24.13], [2.56, 4.35, 24.19], [6.21, 2.12, 24.25], [5.04, 13.08, 6.81], [5.03, 8.74, 6.81], [1.27, 10.91, 6.81], [3.78, 6.55, 8.6], [3.78, 10.91, 8.6], [6.3, 10.93, 10.4], [2.54, 8.72, 10.4], [2.5, 13.08, 10.41], [1.25, 10.89, 13.69], [1.24, 6.56, 13.69], [5.06, 8.73, 13.69], [3.78, 10.91, 15.48], [7.56, 8.73, 15.5], [2.53, 8.75, 17.29], [2.54, 13.07, 17.29], [6.28, 10.9, 17.29], [5.04, 8.7, 20.57], [1.2, 10.91, 20.6], [1.24, 6.56, 20.61], [7.51, 8.72, 22.41], [3.79, 6.54, 22.36], [6.22, 6.6, 24.25], [6.21, 10.89, 24.18], [2.56, 8.77, 24.13], [6.07, 2.17, 49.2], [7.24, 13.08, 47.91], [3.93, 2.16, 47.72], [4.94, 13.07, 46.16], [1.18, 2.17, 46.16], [6.39, 2.17, 44.49], [2.33, 13.08, 44.56], [3.73, 2.17, 42.86], [7.51, 13.08, 42.86], [4.99, 13.08, 41.22], [1.21, 2.17, 41.22], [2.47, 13.08, 39.58], [6.25, 2.17, 39.58], [3.73, 2.17, 37.95], [7.51, 13.08, 37.95], [1.21, 2.17, 36.31], [4.99, 13.08, 36.31], [2.47, 13.08, 34.67], [6.25, 2.17, 34.67], [7.51, 13.08, 33.03], [3.73, 2.17, 33.03], [1.06, 2.17, 31.41], [5.09, 13.08, 31.37], [6.27, 2.17, 29.78], [2.55, 13.08, 29.75], [0.13, 13.07, 28.05], [3.55, 2.17, 28.17], [1.31, 2.17, 26.82], [6.07, 6.53, 49.2], [7.24, 4.35, 47.91], [3.93, 6.53, 47.72], [4.94, 4.35, 46.16], [1.18, 6.54, 46.16], [6.39, 6.53, 44.49], [2.33, 4.35, 44.56], [3.73, 6.53, 42.86], [7.51, 4.35, 42.86], [4.99, 4.35, 41.22], [1.21, 6.53, 41.22], [2.47, 4.35, 39.58], [6.25, 6.53, 39.58], [3.73, 6.53, 37.95], [7.51, 4.35, 37.95], [1.21, 6.53, 36.31], [4.99, 4.35, 36.31], [2.47, 4.35, 34.67], [6.25, 6.53, 34.67], [7.51, 4.35, 33.03], [3.73, 6.53, 33.03], [1.07, 6.53, 31.41], [5.09, 4.35, 31.36], [6.27, 6.53, 29.78], [2.54, 4.35, 29.74], [0.11, 4.35, 28.07], [3.55, 6.54, 28.17], [1.31, 6.53, 26.82], [6.07, 10.9, 49.2], [7.24, 8.71, 47.91], [3.93, 10.89, 47.72], [4.94, 8.71, 46.16], [1.18, 10.9, 46.16], [6.39, 10.89, 44.49], [2.33, 8.71, 44.56], [3.73, 10.9, 42.86], [7.51, 8.71, 42.86], [4.99, 8.71, 41.22], [1.21, 10.9, 41.22], [2.47, 8.71, 39.58], [6.25, 10.9, 39.58], [3.73, 10.9, 37.95], [7.51, 8.71, 37.95], [1.21, 10.9, 36.31], [4.99, 8.71, 36.31], [2.47, 8.71, 34.67], [6.25, 10.9, 34.67], [7.51, 8.71, 33.03], [3.73, 10.9, 33.03], [1.08, 10.9, 31.42], [5.09, 8.71, 31.37], [6.27, 10.89, 29.78], [2.55, 8.72, 29.75], [0.13, 8.73, 28.05], [3.58, 10.9, 28.19], [1.34, 10.9, 26.82]], "largest_force_eV_per_A": 0.015}, "notes_on_the_results": {"warnings": ["PbS's bare levels, and so the dipole, are those of its partly filled plane, and may be far from a real surface's. So may the line-up, where the crystals hardly bond.", "Spin–orbit coupling may close or invert PbS's gap, so its edges may be out by a few tenths of an eV.", "The comparison with measurements had no search of the whole zone, and took every spin–orbit shift from r²SCAN, so it doesn't test how the edges of BiI₃ and PbS are found here."], "why_null": "Values of valence_offset_eV, conduction_offset_eV, interface_dipole_eV and alignment that aren't known to be sound are left out."}, "run_times": ["structure search with the learned potential PET-MAD and D3 (132 atoms): 202 s on 16 vCPUs (AMD EPYC).", "r²SCAN+rVV10 potentials and edges of a bulk crystal in our DFT code, 2 runs (2 to 8 atoms): 5 to 7 s each on 16 vCPUs (AMD EPYC).", "HSE06 band edges of a bulk crystal in our DFT code, 2 runs (2 to 8 atoms): 8 to 22 s each on 16 vCPUs (AMD EPYC).", "r²SCAN+rVV10 relaxation of a slab in our DFT code, 3 runs (48 to 132 atoms): 38 to 495 s each on 16 vCPUs (Intel Xeon).", "r²SCAN+rVV10 single point of a slab in our DFT code, 3 runs (48 to 132 atoms): 109 to 374 s each on 16 vCPUs (Intel Xeon).", "HSE06 band edges of BiI₃, at listed points and over the zone, in our DFT code (8 atoms): 42 s on 16 vCPUs (AMD EPYC).", "HSE06 band edges of BiI₃ over the zone, without and with spin–orbit coupling, each started from r²SCAN, in our DFT code (8 atoms): 558 s on 16 vCPUs (Intel Xeon).", "HSE06 band edges of PbS, at listed points and over the zone, in our DFT code (2 atoms): 9 s on 16 vCPUs (AMD EPYC).", "HSE06 band edges of PbS over the zone, without and with spin–orbit coupling, each started from r²SCAN, in our DFT code (2 atoms): 54 s on 16 vCPUs (Intel Xeon)."]}